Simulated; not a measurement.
{"formula": "YPt2In3", "space_group": "P6/mmm", "property": "Bader charges", "method": {"name": "r²SCAN, with Bader's analysis of the density", "program": "our DFT code", "known_error": "In our tests on over 100 crystals, our DFT code's and VASP's mean charges of an element differed by 0.01 e in the median, and by about 0.3 e at most, in perchlorates, where our DFT code's match a calculation with all the electrons."}, "notes": ["A Bader charge is not an oxidation state: in a salt it's usually smaller, and in an alloy it also counts how the atoms share the space.", "Our own script averages the atoms' charges, and gives any maximum of the density on a bond between two like atoms of a non-metal or metalloid to those atoms.", "Electrons between the atoms, as in an electride, count as an atom's unless the density has a maximum there.", "The values leave out spin–orbit coupling."], "values": {"mean_charges_e": {"Y": 1.76, "Pt": -1.23, "In": 0.23}, "mean_basin_volumes_Å3": {"Y": 18.1, "Pt": 24.2, "In": 20.3}}, "structure": {"cell": {"a": 5.756, "c": 4.442}, "sites": [["Y", "1a", 0, 0, 0], ["Pt", "2c", "1/3", "2/3", 0], ["In", "3g", 0.5, 0, 0.5]], "relaxed_in": "r²SCAN", "starting_structure": "a guess, made by putting other elements into a structure that a learned potential had relaxed, and scaling its cell"}, "ground_state": {"method": "r²SCAN", "program": "our DFT code", "energy_above_hull_meV_per_atom": 231, "magnetic_order": "none"}, "run_times": {"this_property": ["Our DFT code, r²SCAN single point with Bader charges (6 atoms, 891 k-points): 20 s on 4 vCPUs (AMD EPYC)."]}}